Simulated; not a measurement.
{"series": "Thermal ALD on β-Mo₂N(001) from MoOCl4", "what_changes": "the co-reactant", "about": "These values are gathered from the members' own records, and the series may have further members that aren't given here. A pair of members is compared in the methods that have both. The methods disagree on it if two put it in opposite orders, each by more than any stated margin, and it's otherwise too close to tell if one is within that margin. Signs are counted likewise. A percentage is null where the mean size is within the margin. Agreement between methods doesn't show that they're right.", "quantities": [{"quantity": "the width of the film's window of self-limited growth up to 400 °C, in K (25 for each temperature in it)", "methods_and_checks": ["Our own mean-field simulations of thermal ALD on one face of the film, every 25 °C from 50 to 650 °C, with rate constants from plane-wave DFT: rev-vdW-DF2's structures and vibrations, and each functional's single points. Doses are 10 Pa of the precursor for 2 s and 100 Pa of each co-reactant for 10 s. optB88-vdW is close kin to rev-vdW-DF2, and RPBE has no dispersion, which can give a molecule a false barrier to landing. The model has only the film's own surface and buries free carbon only where a quantity says so, so it can miss the decomposition that ends a real window. It assumes that by-products never return, so that an uphill cycle can run, that a dose of Si or B limits itself, and that just one layer of a compound film can react in a cycle, and mixes freely. It also assumes that H and a co-reactant's own species don't crowd the precursor's, though in DFT's layers they do. Many windows rest on that, so a note gives rev-vdW-DF2's value with shared crowding where it differs. Each cycle has its own list of steps, whose choice can change a carbon-bearing precursor's growth hundreds of times, and decide whether there is any. A full layer can jam, since a step's products need their whole size in it, which can give a false lack of growth. Growth can be very sensitive to those sizes: making one residue 7% smaller cut one cycle's a hundredfold, and giving fragments that differ only in H their own sizes, in place of one, moved some onsets by over 200 K, in several functionals alike. Growth counts as the film's where it's near its composition, the precursor doesn't go on depositing with its residues, and no one foreign solid stays favoured, with over one atom a nm² of its foreign elements on the face, through all the doses (in unlimited growth, the precursor's) of the last cycle, or of most of the last ones where they swing. One usually is after some dose, so a real film may be impure. Growth doesn't count as self-limited where a longer dose of the precursor, or of a co-reactant with Al or Zn, was found to raise the deposit steeply, to several layers. All four functionals put every checked deposition from a halide, a carbonyl or RuO4 too far uphill, by about half of its enthalpy's mean size, so a lack of growth, or etching, may be false even where they agree. This model missed our pass mark against published processes (70% of each outcome right, and temperatures within 50 K, better than guessing their median and 75% in order). So did an earlier version, whose cases guided its changes. It ran at its own doses, on flat faces, and is fitted to no case, but wasn't built blind to any. Growth counted, self-limited or not, at any temperature that the paper tried, unless one foreign solid stayed favoured. The figures are rev-vdW-DF2's. Its new cases are too few for a pass. Of 6 processes that grew the metal, it grew it in 3, but all of those are just old cases with one more dose. In 6 that grew an oxide or a nitride, it grew no metal, but nothing else either. For 7 precursors, its temperatures of decomposition were a mean 219 K from the published ones (42% of the absolute temperature; +162 K with its sign), or 120 K (23%; +40 K) if their carbon can become graphite, against 85 K for guessing their median. Many of the published ones are only upper bounds, and one is disputed. On the old cases, which are no test of the changes, it grew the metal in 19 of the 24 that did (RPBE in 4, and rev-vdW-DF2 in 2 if every adsorbate crowds every other), and wrongly in 3 of the 11 that didn't. It was off by 78 K (16%; +58 K) in 18 lowest reported temperatures of growth, against 47 K for guessing, and by 267 K (50%; +255 K) in 8 of decomposition, or 126 K (24%; +37 K) with graphite, against 86 K. Temperatures outside 50 to 650 °C count as those ends, and without graphite 9 of the 15 precursors didn't decompose below 650 °C. Most of the processes that grew the metal burn the ligands of Ru, Rh or Ir, and none confirms the model's growth from a chloride, or of a silicide or an aluminide. The model also missed our pass mark on published processes for Co, Cu, Ni, Pt, W and four nitrides, with no silicide or aluminide among them. They were listed beforehand, but the model was then changed after runs on closely related cycles, and a few weren't calculated. In rev-vdW-DF2 it grew the metal in 13 of 15 that did (7 if every adsorbate crowds every other, and 4 in RPBE), though two of those were only a Cu precursor's own decomposition. The count stayed at 13 until more of nitrogen's steps were added, which made it 14, but that came after these results had been seen, so the gain is no test. It grew the metal in just 2 of 12 more that had been set aside as poorer tests. It grew a conducting nitride in 2 of 10 that did, and only from 450 °C. Of 28 that gave an oxide, another nitride or nothing, it wrongly grew the conductor in 11 (4 with that crowding), and nothing in 14. With O₂ or O₃ as the only co-reactant, all 12 processes of Co, Cu, Ni and W really gave oxides, but it gave the metal in 7. It was off by a mean 122 K (23% of the absolute temperature; +89 K with its sign) in 11 lowest reported temperatures of growth, most of all on the nitrides, against 79 K for guessing their median. In 11 temperatures of decomposition, many only bounds and none on Cu or Ni, it was off by 264 K (51%; +264 K), or 135 K (26%; +84 K) with graphite, against 66 K. Those figures count as 650 °C the 2 that didn't grow below that, and the 7 that didn't decompose (1 with graphite)."], "members": [{"member": "(CH3)2NNH2", "note": "On a nitride the model has only some of the states through which a real cycle may run, and the metal has to lose its halogens and organic ligands before it joins the film. That can decide the outcome, so a lack of growth may be false.", "rev-vdW-DF2": 0.0, "r²SCAN+rVV10": 0.0, "optB88-vdW": 0.0, "RPBE": 0.0}, {"member": "(CH3)3CNH2", "note": "On a nitride the model has only some of the states through which a real cycle may run, and the metal has to lose its halogens and organic ligands before it joins the film. That can decide the outcome, so a lack of growth may be false.", "rev-vdW-DF2": 0.0, "r²SCAN+rVV10": 0.0, "optB88-vdW": 0.0, "RPBE": 0.0}, {"member": "H2 and then NH3", "note": "On a nitride the model has only some of the states through which a real cycle may run, and the metal has to lose its halogens and organic ligands before it joins the film. That can decide the outcome, so a lack of growth may be false. Near or below the simulated amounts of N*, DFT's layers rebuild the face or react, so their saturation is unsure, and a real face may go on reacting.", "rev-vdW-DF2": 0.0, "r²SCAN+rVV10": 0.0, "optB88-vdW": 0.0, "RPBE": 0.0}, {"member": "N2H4", "note": "On a nitride the model has only some of the states through which a real cycle may run, and the metal has to lose its halogens and organic ligands before it joins the film. That can decide the outcome, so a lack of growth may be false. Near or below the simulated amounts of N*, DFT's layers rebuild the face or react, so their saturation is unsure, and a real face may go on reacting.", "rev-vdW-DF2": 0.0, "r²SCAN+rVV10": 0.0, "optB88-vdW": 0.0, "RPBE": 0.0}, {"member": "NH3", "note": "On a nitride the model has only some of the states through which a real cycle may run, and the metal has to lose its halogens and organic ligands before it joins the film. That can decide the outcome, so a lack of growth may be false. Up to 400 °C the film is etched as MoOCl3 in only some functionals (400 °C in r²SCAN+rVV10), so that may be their error. Near or below the simulated amounts of N*, DFT's layers rebuild the face or react, so their saturation is unsure, and a real face may go on reacting.", "rev-vdW-DF2": 0.0, "r²SCAN+rVV10": 0.0, "optB88-vdW": 0.0, "RPBE": 0.0}, {"member": "NH3 and then H2", "note": "On a nitride the model has only some of the states through which a real cycle may run, and the metal has to lose its halogens and organic ligands before it joins the film. That can decide the outcome, so a lack of growth may be false. Near or below the simulated amounts of N*, DFT's layers rebuild the face or react, so their saturation is unsure, and a real face may go on reacting.", "rev-vdW-DF2": 0.0, "r²SCAN+rVV10": 0.0, "optB88-vdW": 0.0, "RPBE": 0.0}], "agreement": {"margin": 25.0, "all methods but RPBE": {"on_each_member's_sign": {"agree": 0, "disagree": 0, "too_close_to_tell": 6}, "on_each_pair's_order": {"agree": 0, "disagree": 0, "too_close_to_tell": 15}}, "all methods": {"on_each_member's_sign": {"agree": 0, "disagree": 0, "too_close_to_tell": 6}, "on_each_pair's_order": {"agree": 0, "disagree": 0, "too_close_to_tell": 15}}, "r²SCAN+rVV10 against rev-vdW-DF2": {"on_each_member's_sign": {"agree": 0, "disagree": 0, "too_close_to_tell": 6}, "on_each_pair's_order": {"agree": 0, "disagree": 0, "too_close_to_tell": 15}, "mean_difference": 0.0, "mean_absolute_difference_as_percent_of_the_mean_size": null, "mean_absolute_difference_in_changes_between_members_as_percent_of_their_mean_size": null}, "optB88-vdW against rev-vdW-DF2": {"on_each_member's_sign": {"agree": 0, "disagree": 0, "too_close_to_tell": 6}, "on_each_pair's_order": {"agree": 0, "disagree": 0, "too_close_to_tell": 15}, "mean_difference": 0.0, "mean_absolute_difference_as_percent_of_the_mean_size": null, "mean_absolute_difference_in_changes_between_members_as_percent_of_their_mean_size": null}, "RPBE against rev-vdW-DF2": {"on_each_member's_sign": {"agree": 0, "disagree": 0, "too_close_to_tell": 6}, "on_each_pair's_order": {"agree": 0, "disagree": 0, "too_close_to_tell": 15}, "mean_difference": 0.0, "mean_absolute_difference_as_percent_of_the_mean_size": null, "mean_absolute_difference_in_changes_between_members_as_percent_of_their_mean_size": null}}}]}